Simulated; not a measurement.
{"material": "I4/mcm Ta₅Si₃(211) on R-3m YOF(0001)", "family": "metals on semiconductors and insulators", "design": {"substrate": "YOF", "film": "Ta5Si3", "fit": 1}, "method": "One abrupt interface between two stoichiometric slabs in vacuum, at 0 K, with the film strained to the substrate. Indices are on the axes of each space group's standard setting. Each crystal was relaxed beforehand in r²SCAN+rVV10 in VASP. The learned potential PET-MAD ranked its faces and endings, and with D3 chose the arrangement, and but for magnetic metals and some other magnets set the film's thinning and inner displacements and each slab's far face, which DFT holds as they are. r²SCAN+rVV10 in our DFT code (PAW, 480 eV, dipole correction) relaxed up to 6 Å on each side of the interface, and the same atoms of each slab alone, for up to three pairs of endings. The values are those of the pair with the highest work of separation less the cost of its two cuts, which is the potential's less what the bare slabs gain in DFT. Band edges are those of the unstrained bulk crystals in HSE06, plus any spin–orbit shift from r²SCAN in VASP, lined up by the atoms' potentials in each slab's middle, and followed to the interface along any field there.", "check_against_measurements": {"summary": "The barriers were compared with published measurements on 249 pairs, whatever face was measured and with a pair's two barriers related by its measured gap, and were 0.45 eV off for electrons and 0.53 for holes (root mean square), with the largest misses on wide gaps. Their differences between two substrates under one metal beat predicting none, though for electrons only narrowly without the gaps of over 5 eV, but those between two metals on one substrate didn't: they were 0.44 eV off against 0.38, though 70% of those measured at 0.2 eV or more had the right sign. The works were compared with those of 62 pairs, mostly from liquid drops on ceramics or glass and then raised by 28% (the median by which the solid metals' calculated surface energies exceed their liquids' measured surface tensions), and were 0.76 J/m² too high on average, most of all on nitrides, SiC and diamond, and their differences were worse than predicting none (1.04 against 0.54 J/m²). The dipole is unchecked. Where two metals' barriers were calculated to differ by 0.65 eV or more, the measured difference was typically a third of that, so a ranking of metals is the calculation's, and may not hold in real contacts. The 25 electron barriers that were calculated at 0.6 eV or less, with 1.5 eV or more for holes, were 0.5 eV too low on average. About a fifth of the library was added after this comparison: most of its magnets, ordered alloys and semimetals, every crystal of over 24 atoms, and those with Pr, Nd or a noble gas. Eleven electron barriers with those metals, seven of them Cr's, were then 0.77 eV off, or 0.43 without Cr on BN, which was 2.2 eV too low. Three more were stopped unfinished.", "properties": {"electron barrier": {"bar": "missed, with an error in a change of substrate of 0.63 eV, against a bar of 0.40 and 1.31 for predicting no change", "least_change_taken_as_resolved": "0.65 eV"}, "hole barrier": {"bar": "missed, with an error in a change of substrate of 0.80 eV, against a bar of 0.40 and 1.71 for predicting no change", "least_change_taken_as_resolved": "0.8 eV"}}, "failed": {"a barrier's change between two metals on one substrate": "an error of 0.44 eV, against a bar of 0.40 and 0.38 for predicting no change", "work of separation": "an error in a change of 1.04 J/m², against a bar of 0.45 and 0.54 for predicting no change"}}, "known_limit": "Against measurements of liquid metals on crystals with a gap, this method's works of separation did worse than predicting no change. They are those of ideal, clean faces, and can be many times the measured ones, above all on diamond, SiC and nitrides. Our DFT code often warns that a k-mesh, which is shifted off Γ, lacks the crystal's symmetry. For 107 bulk crystals with that warning, the HSE06 gaps were within 0.1 eV of VASP's. Its effect on the slabs is untested.", "warnings": ["Nothing tests how far the two crystals would react in time, or whether this interface could be grown. Other faces, endings or oxygen contents can give very different values."], "caution": "Some of these results are doubtful; see the notes after them.", "substrate": {"formula": "YOF", "space_group": "R-3m", "lattice_lengths_A": [3.786, 3.786, 18.832], "face": "(0001)", "cells_in_the_ending": 1, "outer_planes_before_relaxing": "F, Y at 1.0 Å, O at 1.6 Å", "on_the_relaxed_bare_face": "each element's outermost atom lies at a depth of 0.0 Å for F, 1.1 Å for Y and 1.6 Å for O", "hse06_gap_eV": 6.66, "r2scan_rvv10_gap_without_spin_orbit_coupling_eV": 5.47, "spin_orbit_coupling_included": true, "bare_ionisation_energy_eV": 7.53, "bare_electron_affinity_eV": 0.87}, "film": {"formula": "Ta5Si3", "space_group": "I4/mcm", "lattice_lengths_A": [9.935, 9.935, 5.081], "face": "(211)", "cells_in_the_ending": 1, "outer_planes_before_relaxing": "Ta₂Si₂, TaSi₂ at 0.8 Å, Ta₃ at 1.3 Å, Ta₃ at 2.1 Å", "on_the_relaxed_bare_face": "each element's outermost atom lies at a depth of 0.0 Å for Si and 0.2 Å for Ta", "note": "The lattice lengths are the unstrained crystal's, and the bare levels the strained film's.", "bare_work_function_eV": 4.29}, "fit": "1 cell of Ta₅Si₃(211) on 6 of YOF(0001), with [1-1-1] along [1-210], in 74.5 Å² and 172 atoms; the film is strained by +3.8% and −4.3% in the plane and +0.9% along its normal", "values": {"electron_barrier_eV": 2.14, "hole_barrier_eV": 4.52, "work_of_separation_J_per_m2": 0.85, "shortest_distance_across_A": 2.05, "interface_dipole_eV": 1.27}, "standard_errors": {"work_of_separation_J_per_m2": 0.01, "electron_barrier_eV": 0.18, "hole_barrier_eV": 0.18, "interface_dipole_eV": 0.1, "shortest_distance_across_A": 0.02}, "definitions": {"electron_barrier_eV": "The substrate's conduction edge less the Fermi level.", "hole_barrier_eV": "The Fermi level less the substrate's valence edge.", "work_of_separation_J_per_m2": "The energy to part the interface into two relaxed slabs, with the film still strained.", "shortest_distance_across_A": "The shortest distance between an atom of the substrate and one of the film.", "interface_dipole_eV": "How far joining raises the film's levels against the substrate's, from where a common vacuum level puts them.", "standard_errors": "Rough allowances for tied endings, a field in a slab, charge in r²SCAN's bands or a semimetal's gap on the k-mesh. They aren't statistical, and leave out the method's own error."}, "search": ["the learned potential PET-MAD, with D3's dispersion, relaxed 48 placings of 3 pairs of endings, and has a work of separation of 1.15 J/m² for this one", "YOF ends, before relaxing and in one cell of its face, in F, Y at 1.0 Å, O at 1.6 Å", "Ta₅Si₃ ends, before relaxing and in one cell of its face, in Ta₂Si₂, TaSi₂ at 0.8 Å, Ta₃ at 1.3 Å, Ta₃ at 2.1 Å"], "other_endings": ["in the same DFT with Ta₅Si₃ ending in TaSi₂, Ta₃ at 0.7 Å, Ta₃ at 1.5 Å, TaSi₂ at 2.0 Å, which ranks 0.02 J/m² behind: electron barrier 2.50 eV, hole barrier 4.16 eV, dipole +1.07 eV and work of separation 0.83 J/m², with a bare work function of 4.45 eV for Ta₅Si₃ and Ta–F nearest across (its joined cell's furthest atom, of F, moved 0.49 Å)", "in the same DFT with Ta₅Si₃ ending in TaSi, TaSi₂ at 0.7 Å, Ta₃ at 1.3 Å, Ta₃ at 2.0 Å (the cut goes through a plane of Ta₂Si₂, and leaves it partly filled, with TaSi), which ranks 0.11 J/m² behind: electron barrier 2.50 eV, hole barrier 4.16 eV, dipole +1.01 eV and work of separation 0.65 J/m², with a bare work function of 4.38 eV for Ta₅Si₃ and Ta–F nearest across (its joined cell's furthest atom, of F, moved 0.87 Å)", "another pair of endings ties with the first, in this ranking or in the potential's alone, so its values could have come first"], "bonding": "shortest distance across 2.05 Å (Ta–F, the film's atom first); contacts within 1.17 times their covalent radii and 0.7 Å of both atoms' shortest: Ta–F 4.0 per nm² at 2.05–2.19 Å, Si–Y 1.3 per nm² at 3.24 Å", "structure": {"cell_A": [[-7.572, 0.0, 0.0], [1.893, -9.836, 0.0], [0.0, 0.0, 46.08]], "symbols": "F Y O O Y F F Y O O Y F F Y O O Y F F Y O O Y F F Y O O Y F F Y O O Y F F Y O O Y F F Y O O Y F F Y O O Y F F Y O O Y F F Y O O Y F F Y O O Y F F Y O O Y F F Y O O Y F F Y O O Y F F Y O O Y F F Y O O Y F F Y O O Y F Si Ta Si Ta Ta Ta Ta Ta Ta Ta Si Si Ta Si Si Ta Si Ta Si Ta Ta Ta Ta Ta Ta Ta Si Si Ta Si Si Ta Si Ta Si Ta Ta Ta Ta Ta Ta Ta Si Si Ta Si Si Ta Si Ta Si Ta Ta Ta Ta Ta Ta Ta Si Si Ta Si Si Ta", "substrate_atoms": 108, "positions_from_the_learned_potential_A": [[-1.89, -5.46, 6.87], [-3.79, -4.37, 7.93], [-3.78, -6.56, 8.5], [-3.79, -4.37, 10.19], [-5.68, -3.28, 10.75], [-1.89, -5.46, 11.81], [-1.89, -3.28, 13.16], [-1.89, -5.46, 14.21], [-3.79, -4.37, 14.77], [-1.89, -5.46, 16.48], [-3.79, -4.37, 17.04], [-3.79, -6.56, 18.09], [-3.79, -4.37, 19.48], [-5.68, -3.28, 20.49], [-1.89, -5.48, 21.04], [-1.91, -3.37, 22.85], [-1.84, -5.55, 23.31], [-3.76, -3.01, 25.28], [-3.78, -2.18, 6.87], [-5.68, -1.09, 7.93], [-5.68, -3.28, 8.5], [-5.68, -1.09, 10.19], [1.89, -9.84, 10.75], [-3.79, -2.19, 11.81], [-3.79, -0.0, 13.16], [-3.79, -2.19, 14.21], [-5.68, -1.09, 14.77], [-3.79, -2.19, 16.48], [-5.68, -1.09, 17.04], [-5.68, -3.28, 18.09], [-5.69, -1.08, 19.52], [-5.68, -9.83, 20.5], [-3.77, -2.2, 21.04], [-3.87, -0.02, 22.77], [-3.74, -2.12, 23.25], [-5.94, -1.12, 24.69], [-5.68, -5.46, 6.87], [0.0, -4.37, 7.93], [0.0, -6.56, 8.5], [0.0, -4.37, 10.19], [-1.89, -3.28, 10.75], [-5.68, -5.46, 11.81], [-5.68, -3.28, 13.16], [-5.68, -5.46, 14.21], [0.0, -4.37, 14.77], [-5.68, -5.46, 16.48], [-0.0, -4.37, 17.04], [0.0, -6.56, 18.09], [0.01, -4.37, 19.48], [-1.89, -3.31, 20.47], [-5.68, -5.46, 21.06], [-5.64, -3.3, 22.88], [-5.73, -5.52, 23.26], [0.11, -4.47, 24.61], [0.0, -2.18, 6.87], [-1.89, -1.09, 7.93], [-1.89, -3.28, 8.5], [-1.89, -1.09, 10.19], [-1.89, -9.84, 10.75], [0.0, -2.19, 11.81], [-0.0, -0.0, 13.16], [0.0, -2.19, 14.21], [-1.89, -1.09, 14.77], [-0.0, -2.19, 16.48], [-1.89, -1.09, 17.04], [-1.89, -3.28, 18.09], [-1.88, -1.09, 19.5], [-1.91, -9.82, 20.48], [-0.01, -2.22, 21.1], [-7.51, -0.02, 22.77], [-0.04, -2.17, 23.31], [-1.88, -1.07, 24.23], [0.0, -8.74, 6.87], [-1.89, -7.65, 7.93], [-1.89, -9.84, 8.5], [-1.89, -7.65, 10.19], [-3.79, -6.56, 10.75], [0.0, -8.74, 11.81], [-0.0, -6.56, 13.16], [-0.0, -8.74, 14.21], [-1.89, -7.65, 14.77], [-0.0, -8.74, 16.48], [-1.89, -7.65, 17.04], [-1.89, -9.84, 18.09], [-1.89, -7.67, 19.48], [-3.78, -6.53, 20.46], [-0.01, -8.76, 21.1], [0.01, -6.54, 22.73], [-0.0, -8.77, 23.33], [-1.85, -7.68, 24.21], [-3.78, -8.74, 6.87], [-5.68, -7.65, 7.93], [-5.68, -9.84, 8.5], [-5.68, -7.65, 10.19], [-0.0, -6.56, 10.75], [-3.79, -8.74, 11.81], [-3.79, -6.56, 13.16], [-3.79, -8.74, 14.21], [-5.68, -7.65, 14.77], [-3.79, -8.74, 16.48], [-5.68, -7.65, 17.04], [-5.68, -9.84, 18.09], [-5.69, -7.66, 19.49], [-0.0, -6.57, 20.45], [-3.79, -8.67, 21.1], [-3.79, -6.43, 22.84], [-3.8, -8.66, 23.33], [-5.71, -7.64, 24.29], [-1.67, -0.19, 39.21], [-4.8, -9.83, 39.08], [-1.89, -5.24, 39.2], [-4.24, -4.31, 38.49], [-1.19, -2.75, 38.6], [-3.63, -7.23, 38.38], [0.55, -4.98, 37.96], [-1.96, -9.51, 37.86], [1.16, -8.02, 37.67], [-6.02, -2.02, 37.6], [-1.19, -6.98, 37.62], [-3.31, -2.33, 37.09], [-1.11, -0.84, 36.6], [-4.32, -9.44, 36.6], [-4.96, -6.1, 36.51], [-2.46, -4.93, 36.52], [-0.25, -3.37, 36.07], [-5.21, -3.62, 35.77], [-0.51, -8.61, 35.75], [-2.84, -7.57, 35.42], [0.19, -6.1, 35.37], [-4.08, -0.76, 35.15], [-5.63, -8.29, 34.67], [-2.33, -2.96, 34.45], [-6.86, -1.47, 34.42], [-4.5, -5.36, 34.06], [-1.66, -0.45, 34.06], [-1.88, -5.66, 33.78], [0.36, -4.15, 33.29], [-4.75, -2.9, 33.28], [-3.48, -9.49, 33.19], [-1.02, -8.24, 33.18], [1.22, -6.73, 32.69], [-3.73, -7.01, 32.38], [-0.89, -2.1, 32.38], [-3.25, -1.08, 32.02], [1.69, -9.43, 31.99], [-2.6, -4.09, 31.79], [-6.02, -1.78, 31.31], [-0.88, -6.31, 31.12], [-5.38, -4.81, 31.09], [-3.0, -8.74, 30.7], [-0.15, -3.77, 30.76], [-0.39, -9.01, 30.35], [-5.74, -7.48, 29.92], [-3.29, -6.28, 29.91], [-3.89, -3.01, 29.81], [-1.41, -1.71, 29.81], [-6.74, -0.21, 29.32], [-4.12, -0.6, 28.97], [0.55, -5.46, 29.1], [-1.78, -4.37, 28.81], [-6.29, -2.94, 28.62], [-1.16, -7.4, 28.38], [-4.68, -5.21, 28.01], [0.65, -9.59, 27.72], [-3.93, -8.1, 27.74], [-3.46, -2.57, 27.23], [1.23, -7.09, 27.21], [-0.81, -2.32, 27.17], [-6.04, -0.84, 26.74], [-1.81, -9.37, 26.63], [-2.5, -5.82, 26.63], [-0.06, -4.86, 26.7]], "relaxed_positions_A": [[-1.89, -5.46, 6.87], [-3.79, -4.37, 7.93], [-3.78, -6.56, 8.5], [-3.79, -4.37, 10.19], [-5.68, -3.28, 10.75], [-1.89, -5.46, 11.81], [-1.89, -3.28, 13.16], [-1.89, -5.46, 14.21], [-3.79, -4.37, 14.77], [-1.89, -5.46, 16.48], [-3.79, -4.37, 17.04], [-3.79, -6.56, 18.09], [-3.79, -4.37, 19.44], [-5.68, -3.28, 20.51], [-1.88, -5.49, 21.02], [-1.93, -3.37, 22.79], [-1.83, -5.53, 23.34], [-3.8, -3.06, 25.19], [-3.78, -2.18, 6.87], [-5.68, -1.09, 7.93], [-5.68, -3.28, 8.5], [-5.68, -1.09, 10.19], [1.89, -9.84, 10.75], [-3.79, -2.19, 11.81], [-3.79, 0.0, 13.16], [-3.79, -2.19, 14.21], [-5.68, -1.09, 14.77], [-3.79, -2.19, 16.48], [-5.68, -1.09, 17.04], [-5.68, -3.28, 18.09], [-5.7, -1.08, 19.48], [-5.67, -9.83, 20.52], [-3.78, -2.19, 21.0], [-3.88, -0.01, 22.73], [-3.76, -2.11, 23.25], [-5.87, -1.18, 24.56], [-5.68, -5.46, 6.87], [0.0, -4.37, 7.93], [0.0, -6.56, 8.5], [0.0, -4.37, 10.19], [-1.89, -3.28, 10.75], [-5.68, -5.46, 11.81], [-5.68, -3.28, 13.16], [-5.68, -5.46, 14.21], [0.0, -4.37, 14.77], [-5.68, -5.46, 16.48], [0.0, -4.37, 17.04], [0.0, -6.56, 18.09], [0.01, -4.37, 19.44], [-1.89, -3.31, 20.49], [-5.68, -5.46, 21.04], [-5.64, -3.3, 22.8], [-5.71, -5.51, 23.3], [0.09, -4.42, 24.49], [0.0, -2.18, 6.87], [-1.89, -1.09, 7.93], [-1.89, -3.28, 8.5], [-1.89, -1.09, 10.19], [-1.89, -9.84, 10.75], [0.0, -2.19, 11.81], [0.0, 0.0, 13.16], [0.0, -2.19, 14.21], [-1.89, -1.09, 14.77], [0.0, -2.19, 16.48], [-1.89, -1.09, 17.04], [-1.89, -3.28, 18.09], [-1.87, -1.08, 19.46], [-1.91, -9.81, 20.49], [-0.01, -2.22, 21.09], [-7.5, -0.03, 22.75], [-0.05, -2.19, 23.32], [-1.88, -1.09, 24.13], [0.0, -8.74, 6.87], [-1.89, -7.65, 7.93], [-1.89, -9.84, 8.5], [-1.89, -7.65, 10.19], [-3.79, -6.56, 10.75], [0.0, -8.74, 11.81], [0.0, -6.56, 13.16], [0.0, -8.74, 14.21], [-1.89, -7.65, 14.77], [0.0, -8.74, 16.48], [-1.89, -7.65, 17.04], [-1.89, -9.84, 18.09], [-1.88, -7.67, 19.44], [-3.78, -6.53, 20.49], [-0.0, -8.76, 21.1], [0.03, -6.52, 22.72], [0.01, -8.77, 23.36], [-1.85, -7.66, 24.12], [-3.78, -8.74, 6.87], [-5.68, -7.65, 7.93], [-5.68, -9.84, 8.5], [-5.68, -7.65, 10.19], [-0.0, -6.56, 10.75], [-3.79, -8.74, 11.81], [-3.79, -6.56, 13.16], [-3.79, -8.74, 14.21], [-5.68, -7.65, 14.77], [-3.79, -8.74, 16.48], [-5.68, -7.65, 17.04], [-5.68, -9.84, 18.09], [-5.69, -7.66, 19.45], [0.0, -6.57, 20.48], [-3.79, -8.67, 21.07], [-3.78, -6.43, 22.8], [-3.79, -8.66, 23.36], [-5.7, -7.65, 24.21], [-1.7, -0.2, 39.17], [-4.83, -9.84, 39.04], [-1.92, -5.25, 39.16], [-4.28, -4.32, 38.44], [-1.22, -2.76, 38.56], [-3.67, -7.24, 38.33], [0.51, -4.99, 37.91], [-1.99, -9.52, 37.82], [1.13, -8.03, 37.62], [-6.05, -2.03, 37.56], [-1.22, -6.99, 37.58], [-3.35, -2.34, 37.05], [-1.14, -0.85, 36.55], [-4.36, -9.45, 36.56], [-4.99, -6.11, 36.47], [-2.5, -4.94, 36.47], [-0.28, -3.38, 36.03], [-5.25, -3.63, 35.73], [-0.55, -8.62, 35.71], [-2.87, -7.58, 35.37], [0.15, -6.11, 35.32], [-4.11, -0.78, 35.1], [-5.67, -8.3, 34.63], [-2.37, -2.97, 34.41], [-6.89, -1.48, 34.37], [-4.54, -5.37, 34.02], [-1.69, -0.46, 34.02], [-1.91, -5.67, 33.73], [0.33, -4.16, 33.24], [-4.78, -2.91, 33.23], [-3.52, -9.5, 33.14], [-1.06, -8.25, 33.13], [1.18, -6.74, 32.65], [-3.76, -7.02, 32.33], [-0.93, -2.11, 32.34], [-3.28, -1.09, 31.98], [1.66, -9.44, 31.95], [-2.6, -4.11, 31.75], [-6.06, -1.79, 31.26], [-0.89, -6.33, 31.07], [-5.4, -4.84, 31.03], [-3.04, -8.78, 30.62], [-0.16, -3.78, 30.7], [-0.42, -9.01, 30.27], [-5.76, -7.49, 29.85], [-3.29, -6.28, 29.87], [-3.91, -3.05, 29.79], [-1.45, -1.72, 29.76], [-6.77, -0.24, 29.24], [-4.13, -0.68, 28.87], [0.55, -5.48, 29.02], [-1.77, -4.37, 28.75], [-6.3, -2.95, 28.58], [-1.2, -7.35, 28.3], [-4.66, -5.21, 27.97], [0.59, -9.57, 27.69], [-3.97, -8.15, 27.66], [-3.41, -2.72, 27.18], [1.22, -7.07, 27.13], [-0.79, -2.28, 27.08], [-5.99, -0.89, 26.66], [-1.82, -9.37, 26.57], [-2.53, -5.71, 26.5], [-0.08, -4.8, 26.64]], "largest_force_eV_per_A": 0.025}, "notes_on_the_results": {"warnings": ["The joined cell has rearranged, moving an atom of F in YOF by 1.6 Å, and another search could end elsewhere.", "The crystals have begun to react or mix, and the values include that. These atoms have lost at least half of their shortest bonds to their own crystal, and are bonded to the other: 1 F of YOF (from Y to Ta)."]}, "run_times": ["structure search with the learned potential PET-MAD and D3 (172 atoms): 353 s on 16 vCPUs (AMD EPYC).", "r²SCAN+rVV10 potentials and edges of a bulk crystal in our DFT code (6 atoms): 11 s on 16 vCPUs (AMD EPYC).", "HSE06 band edges of a bulk crystal in our DFT code (6 atoms): 9 s on 16 vCPUs (AMD EPYC).", "r²SCAN+rVV10 relaxation of a slab in our DFT code, 7 runs (64 to 172 atoms): 60 to 1,112 s each on 16 vCPUs (Intel Xeon).", "r²SCAN+rVV10 single point of a slab in our DFT code, 7 runs (64 to 172 atoms): 89 to 418 s each on 16 vCPUs (AMD EPYC, Intel Xeon)."]}